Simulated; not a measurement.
{"title": "Ru dissolved in Ti₃SiC₂", "series": ["Guests in Ti₃SiC₂, between the sites", "Guests in Ti₃SiC₂, on the C site", "Guests in Ti₃SiC₂, on the Si site", "Guests in Ti₃SiC₂, on the Ti site", "Ru in conducting carbides, between the sites", "Ru in conducting carbides, on a metal's site", "Ru in conducting carbides, on a non-metal's site"], "method": "Plane-wave PAW DFT in our DFT code, in a neutral periodic cell of the ideal crystal, of fixed size, at 0 K, with no zero-point energy or spin–orbit coupling. The learned potential PET-OMat-S 1.0 proposed starting structures, and gives none of the values. r²SCAN relaxed them with quicker settings: a 2×2×2 k-mesh, a smearing of 0.2 eV, coarser grids, larger cores for a host's late metals, and plane waves that fade out around 390 eV. r²SCAN's energies are single points at those structures, on a 6×6×4 mesh (interpolated from a coarser one) with that cutoff at 450 eV and a search for lower electronic and magnetic states, and are extrapolated from a smearing of 0.1 eV to none. PBEsol, RPBE and optB86b-vdW gave single points on the coarse mesh, with spin only where r²SCAN has moments and with those structures stretched to each one's own lattice, and take r²SCAN's correction for the mesh.", "definitions": "A solution energy is that of putting one guest atom in the crystal, and is positive where that costs energy. The guest comes from hexagonal close-packed Ru. A removed host atom joins its own pure element (hexagonal close-packed Ti; diamond-cubic Si; diamond), so energies for different sites aren't for one equilibrium. A relaxation volume is by how much the defect would swell the crystal at a fixed shape (which the bulk modulus also assumes), from the cell's pressure. The strain energy is roughly what that swelling would take off the solution energy, and hasn't been taken off.", "known_errors": "These solution energies haven't been checked against measurements. In tests, a final mesh 1.6 times as dense moved 9 solution energies by 0.03 eV on average (0.9% of their size, and 0.06 eV at most). Cells of twice the size moved 15 solution energies by 0.05 eV on average (1.4% of their size, and 0.19 eV at most). VASP in our DFT code's place moved 9 solution energies by 0.01 eV on average (0.3% of their size, and 0.03 eV at most).", "host": {"name": "Ti₃SiC₂", "structure": "layered MAX phase", "space_group": "P6_3/mmc (194)", "r²SCAN lattice constants, Å": [3.067, 3.067, 17.681], "r²SCAN bulk modulus, GPa": 193, "supercell": "192 sites, at least 12.27 Å from their images", "formation energy, eV per atom": {"r²SCAN": -0.97, "PBEsol": -0.93, "RPBE": -0.86, "optB86b-vdW": -0.93}, "r²SCAN mean Bader charges, e": {"Ti": 1.63, "Si": -1.05, "C": -1.92}}, "sites": {"on the Ti site": {"solution energy, eV": {"against pure Ti": {"r²SCAN": 1.99, "PBEsol": 1.9, "RPBE": 1.85, "optB86b-vdW": 1.96}}, "agreement": "r²SCAN, PBEsol, RPBE and optB86b-vdW put it from 1.85 to 1.99 eV, a spread of 7% of r²SCAN's value.", "in r²SCAN": {"guest's nearest atoms' distances, Å": {"C": [2.15, 2.15, 2.15], "Si": [2.54, 2.55, 2.55]}, "guest's Bader charge, e": 0.03, "guest's Bader volume, Å³": 15.2, "guest's moment, μB": 0.0, "relaxation volume, Å³": -3.8, "those distances in the perfect crystal, Å": {"C": [2.09, 2.09, 2.09], "Si": [2.7, 2.7, 2.7]}, "guest's distance from the site, Å": 0.07, "largest move of a host atom, Å": 0.14, "strain energy of the fixed cell, eV": 0.0, "atoms around the guest (x y z from it, Å)": "C -1.55 0.89 1.19; C 0.00 -1.79 1.19; C 1.55 0.90 1.19; Si 1.41 -0.82 -1.95; Si -1.42 -0.83 -1.94; Si 0.01 1.65 -1.94; Ti -1.52 -0.88 2.45; Ti 0.00 1.76 2.45; Ti 1.52 -0.88 2.45; Ti 3.05 0.00 0.06; Ti 1.52 -2.64 0.06; Ti -1.53 -2.64 0.06; Ti 1.52 2.64 0.06; Ti -3.05 0.00 0.06; Ti -1.52 2.64 0.06", "each Wyckoff site's energy over the lowest, with the quicker settings, eV": [["2a", 1.25], ["4f", 0.0]]}}, "on the Si site": {"solution energy, eV": {"against pure Si": {"r²SCAN": 0.72, "PBEsol": 1.43, "RPBE": 0.88, "optB86b-vdW": 1.18}}, "agreement": "r²SCAN, PBEsol, RPBE and optB86b-vdW put it from 0.72 to 1.43 eV, a spread of 99% of r²SCAN's value.", "in r²SCAN": {"guest's nearest atoms' distances, Å": {"Si": [2.71, 2.71, 2.71, 2.71, 2.72, 2.72], "Ti": [2.76, 2.76, 2.76, 2.76, 2.76, 2.76]}, "guest's Bader charge, e": -1.19, "guest's Bader volume, Å³": 19.7, "guest's moment, μB": 0.0, "relaxation volume, Å³": 6.2, "those distances in the perfect crystal, Å": {"Ti": [2.7, 2.7, 2.7, 2.7, 2.7, 2.7], "Si": [3.07, 3.07, 3.07, 3.07, 3.07, 3.07]}, "guest's distance from the site, Å": 0.0, "largest move of a host atom, Å": 0.36, "strain energy of the fixed cell, eV": 0.01, "atoms around the guest (x y z from it, Å)": "Si -2.71 -0.04 0.00; Si -1.32 2.37 0.00; Si 1.39 -2.33 0.00; Si 2.71 -0.04 0.00; Si -1.39 -2.34 0.00; Si 1.33 2.37 0.00; Ti -1.50 0.87 -2.15; Ti -1.50 0.87 2.15; Ti 0.00 -1.73 -2.15; Ti 1.50 0.86 -2.15; Ti 0.00 -1.73 2.15; Ti 1.50 0.86 2.15"}}, "on the C site": {"solution energy, eV": {"against pure C": {"r²SCAN": 5.66, "PBEsol": 5.74, "RPBE": 5.31, "optB86b-vdW": 5.65}}, "agreement": "r²SCAN, PBEsol, RPBE and optB86b-vdW put it from 5.31 to 5.74 eV, a spread of 8% of r²SCAN's value.", "in r²SCAN": {"guest's nearest atoms' distances, Å": {"Ti": [2.2, 2.21, 2.21], "Si": [2.65, 2.66, 2.67]}, "guest's Bader charge, e": -1.35, "guest's Bader volume, Å³": 19.4, "guest's moment, μB": 0.0, "relaxation volume, Å³": 17.4, "those distances in the perfect crystal, Å": {"Ti": [2.09, 2.09, 2.09, 2.19, 2.19, 2.19]}, "guest's distance from the site, Å": 1.05, "largest move of a host atom, Å": 0.45, "strain energy of the fixed cell, eV": 0.08, "atoms around the guest (x y z from it, Å)": "Ti -1.89 -1.11 -0.17; Ti 0.03 2.20 -0.17; Ti 1.92 -1.09 -0.16; Si -1.44 0.84 -2.06; Si 0.01 -1.68 -2.06; Si 1.48 0.85 -2.06; Ti -1.55 0.90 2.30; Ti 0.02 -1.81 2.30; Ti 1.59 0.90 2.30; C -3.10 0.00 1.06; C -1.54 2.70 1.05; C -1.54 -2.71 1.06; C 1.58 -2.70 1.05; C 1.58 2.70 1.06; C 3.14 0.00 1.06"}}, "added, as an interstitial": {"solution energy, eV": {"r²SCAN": 0.5, "PBEsol": 0.85, "RPBE": 0.67, "optB86b-vdW": 0.88}, "agreement": "r²SCAN, PBEsol, RPBE and optB86b-vdW put it from 0.50 to 0.88 eV, a spread of 76% of r²SCAN's value.", "in r²SCAN": {"form": "The guest lies off the sites, 1.0 Å from the nearest. Empty or shared site: Si (1.0 Å from the guest). An atom of Si lies off the sites, 2.28 Å from the guest.", "guest's nearest atoms' distances, Å": {"Si": [2.28, 2.4, 2.45, 2.73], "Ti": [2.52, 2.52, 2.73, 2.73]}, "guest's Bader charge, e": -1.5, "guest's Bader volume, Å³": 20.3, "guest's moment, μB": 0.0, "relaxation volume, Å³": 12.3, "atoms around the guest (x y z from it, Å)": "Si 1.52 -1.71 0.00; Si -1.45 1.91 0.00; Si 1.70 1.76 0.00; Ti -1.34 -0.06 2.13; Ti -1.34 -0.06 -2.13; Ti 1.75 -0.08 -2.09; Ti 1.75 -0.08 2.09; Si -2.55 -1.00 0.00; Ti 0.19 2.54 2.05; Ti 0.18 2.54 -2.05; C 0.22 0.79 -3.20; C 0.22 0.79 3.20; Ti 0.20 -2.75 -2.01; Ti 0.20 -2.75 2.01", "strain energy of the fixed cell, eV": 0.04}}}, "run_times": ["r²SCAN relaxation of the perfect supercell, in our DFT code (192 atoms): 189 s on 16 vCPUs (AMD EPYC).", "r²SCAN single points at the full cutoff, on the fine mesh with a search for lower electronic states, and on the coarse mesh, in our DFT code, 9 runs (192 to 193 atoms): 785 to 1,698 s each on 32 vCPUs (AMD EPYC, Intel Xeon).", "single points in PBEsol, RPBE, optB86b-vdW, in our DFT code, 5 runs (192 to 193 atoms): 313 to 1,755 s each on 8 vCPUs (AMD EPYC).", "relaxations of a reference crystal or molecule in each functional, in our DFT code, 10 runs (2 to 12 atoms): 5 to 29 s each on 8 vCPUs (AMD EPYC).", "a search for single sites' forms with the learned potential PET-OMat-S 1.0, which only proposes structures, 3 runs (192 atoms): 95 to 186 s each on 4 vCPUs (Intel Xeon).", "r²SCAN relaxations of one site, in our DFT code, 3 runs (192 atoms): 535 to 1,301 s each on 8 vCPUs (AMD EPYC).", "a search for forms and paths with the learned potential PET-OMat-S 1.0, which only proposes structures (193 atoms): 1,310 s on 8 vCPUs (Intel Xeon).", "a stretch of the search for the lowest path, which is many r²SCAN relaxations and elastic bands, in our DFT code, 7 runs (193 atoms): 4 to 4,452 s each on 16 vCPUs (AMD EPYC).", "single points in HSE06, in our DFT code (193 atoms): 64 s on one H200."]}